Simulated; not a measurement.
{"series": "N₂ molecules in amorphous In–Zn oxides", "what_changes": "Zn's share of the cations, and the rate of cooling where the members' names differ in it", "about": "These values are gathered from the members' own records, and the series may have further members that aren't given here. A pair of members is compared in the methods that have both. The methods disagree on it if two put it in opposite orders, each by more than any stated margin, and it's otherwise too close to tell if one is within that margin. Signs are counted likewise. A percentage is null where the mean size is within the margin. Agreement between methods doesn't show that they're right.", "quantities": [{"quantity": "the mean over sites of the barrier of the lowest hop found at charge 0 (N₂ moves to another place), in eV", "methods_and_checks": ["Plane-wave PAW DFT in our DFT code, in periodic amorphous cells of about 72 metal atoms that a learned potential quenched and r²SCAN relaxed. r²SCAN found the structures, and the hybrids are single points there. DD-PBE0 has 1/ε∞ of exact exchange, and HISS is a double range-separated hybrid. Each site is an O that was chosen beside its cell's widest void. \"HSE06, relaxed\" is no single point, but has each structure converged again in HSE06. At each charge DFT relaxed starting structures about the site. Where a first round of those gave a form of the wanted sort, with an even number of electrons, a learned potential proposed more. The lowest form of that sort was taken, which needn't be the lowest in the cell. Where hops were searched, it then settled, step by step, into any lower minimum that it reaches with its charge kept, either over less than 0.2 eV or, if that minimum is no hop away, by a way no higher than its lowest hop. The film wasn't annealed about it. Only whole, neutral N₂ was searched. The first starts lay within about 3.5 Å of the chosen O, and were followed wherever they relaxed to. No dispersion correction was added, which would lower a molecule's energy in the film. Its turning and rattling are treated as harmonic vibrations, which is crude in a wide void. A hop moves the defect by over 1.5 Å, or changes which anions are bonded to each other. It keeps its charge all the way, and in r²SCAN has a barrier back of at least 0.15 eV. Ways on which the charge leaves for a band weren't aimed at, and don't count. A hop may only cross the void that it's in, and leaving that can take several times as much, so the lowest doesn't show how mobile it is. It starts beside its cell's widest void, so the barriers to leaving that are probably higher than those between narrower places. A hop's barrier is r²SCAN's highest saddle over the start, with no zero-point energy or correction for images. Where it has several, those within 0.1 eV of that one were tested too, and some lower ones, as where its prefactor is large. Its rate adds the waiting time over any of them that lengthens the wait by a quarter or more in some method. An untested one may still be the slowest. A rate is along that one way, and counts no time in any minimum but the start. A hop's end may fall further. A single hop may be undone, so these aren't the activation energies of diffusion. A hop is a site's lowest of its sort in r²SCAN, even where the defect would sooner ionise. A site has no value where none of that sort was converged, and may have none where its search suggests a lower one, so those that have one needn't be typical. Nor has it one in a method in which the hop is shallow, with a filled level at its start or a counted saddle over the conduction edge or within 0.3 eV of it. Of a site's hops that end with the same sort of bonds among anions, only the lowest counts, and none does where a lower way was left unjoined. Two sites that lead to one form and hop count once. The methods share their sites, so they can agree on a difference that is only the sites' scatter. At 14 sites of seven such defects in two compositions, r²SCAN's search was repeated with about twice the starts and paths. Two, of F and Cl in an O's place, found lower starts and hadn't ended. Of the others' 14 lowest barriers, eight stayed within 0.05 eV, and six fell, by 3 to 23%, so a lower hop is often missed. Converged again in cells four times as large, in r²SCAN at the lower cutoff, 13 barriers moved by 0.06 eV (root mean square; 4% of their mean), and one of them by about 20%. Another, which moves 26 atoms, didn't converge there. At the same structures, 94 r²SCAN barriers, none of them O₂'s, differed in VASP by 0.05 eV (root mean square; 4% of their mean), and the oxide ion's by 9%. Against the RPA at the same structures, 131 barriers of F, Cl, N₂ and the oxide ion differed by 8% in r²SCAN, 4% in HSE06, 5% in DD-PBE0 and 14% in HISS (root mean squares, over their mean of 1.3 eV). These defects' prefactors weren't tested, and nor was the harmonic approximation. We know of no measured barrier or rate that is surely this defect's, so these values are unchecked."], "members": [{"member": "In:Ga:Zn = 1:0:0, cooled at 30 K/ps", "note": "Over 5 of 7 sites, with a standard error of about 0.25. Those that have it needn't be typical.", "r²SCAN": 1.48, "HSE06": 1.48, "DD-PBE0": 1.49, "HISS": 1.51, "HSE06, relaxed": 1.49}, {"member": "In:Ga:Zn = 5:0:1, cooled at 30 K/ps", "note": "Over 6 of 7 sites, with a standard error of about 0.34.", "r²SCAN": 1.77, "HSE06": 1.76, "DD-PBE0": 1.76, "HISS": 1.76, "HSE06, relaxed": 1.77}, {"member": "In:Ga:Zn = 2:0:1, cooled at 30 K/ps", "note": "Over 8 of 8 sites, with a standard error of about 0.19.", "r²SCAN": 1.35, "HSE06": 1.28, "DD-PBE0": 1.28, "HISS": 1.23}, {"member": "In:Ga:Zn = 1:0:1, cooled at 10 K/ps", "note": "Over 6 of 7 sites, with a standard error of about 0.35.", "r²SCAN": 1.64, "HSE06": 1.62, "DD-PBE0": 1.62, "HISS": 1.65, "HSE06, relaxed": 1.62}, {"member": "In:Ga:Zn = 1:0:2, cooled at 10 K/ps", "note": "Over 7 of 7 sites, with a standard error of about 0.28.", "r²SCAN": 1.66, "HSE06": 1.69, "DD-PBE0": 1.69, "HISS": 1.77, "HSE06, relaxed": 1.69}, {"member": "In:Ga:Zn = 1:0:3, cooled at 30 K/ps", "note": "Over 5 of 7 sites, with a standard error of about 0.16. Those that have it needn't be typical.", "r²SCAN": 1.3, "HSE06": 1.33, "DD-PBE0": 1.33, "HISS": 1.39, "HSE06, relaxed": 1.33}, {"member": "In:Ga:Zn = 1:0:5, cooled at 30 K/ps", "note": "Over 6 of 6 sites, with a standard error of about 0.20.", "r²SCAN": 1.51, "HSE06": 1.55, "DD-PBE0": 1.55, "HISS": 1.59, "HSE06, relaxed": 1.55}], "agreement": {"margin": 0.5, "all methods": {"on_each_member's_sign": {"agree": 7, "disagree": 0}, "on_each_pair's_order": {"agree": 0, "disagree": 0, "too_close_to_tell": 21}}, "HSE06 against r²SCAN": {"on_each_member's_sign": {"agree": 7, "disagree": 0}, "on_each_pair's_order": {"agree": 0, "disagree": 0, "too_close_to_tell": 21}, "mean_difference": 0.0, "mean_absolute_difference_as_percent_of_the_mean_size": 1.9, "mean_absolute_difference_in_changes_between_members_as_percent_of_their_mean_size": null}, "DD-PBE0 against r²SCAN": {"on_each_member's_sign": {"agree": 7, "disagree": 0}, "on_each_pair's_order": {"agree": 0, "disagree": 0, "too_close_to_tell": 21}, "mean_difference": 0.00143, "mean_absolute_difference_as_percent_of_the_mean_size": 2.0, "mean_absolute_difference_in_changes_between_members_as_percent_of_their_mean_size": null}, "HISS against r²SCAN": {"on_each_member's_sign": {"agree": 7, "disagree": 0}, "on_each_pair's_order": {"agree": 0, "disagree": 0, "too_close_to_tell": 21}, "mean_difference": 0.0271, "mean_absolute_difference_as_percent_of_the_mean_size": 4.2, "mean_absolute_difference_in_changes_between_members_as_percent_of_their_mean_size": null}, "HSE06, relaxed against r²SCAN": {"on_each_member's_sign": {"agree": 6, "disagree": 0}, "on_each_pair's_order": {"agree": 0, "disagree": 0, "too_close_to_tell": 15}, "mean_difference": 0.015, "mean_absolute_difference_as_percent_of_the_mean_size": 1.4, "mean_absolute_difference_in_changes_between_members_as_percent_of_their_mean_size": null}}}, {"quantity": "the mean over sites of log10 of the rate per second of the lowest hop found at charge 0 (N₂ moves to another place), at 400 °C", "methods_and_checks": ["Plane-wave PAW DFT in our DFT code, in periodic amorphous cells of about 72 metal atoms that a learned potential quenched and r²SCAN relaxed. r²SCAN found the structures, and the hybrids are single points there. DD-PBE0 has 1/ε∞ of exact exchange, and HISS is a double range-separated hybrid. Each site is an O that was chosen beside its cell's widest void. \"HSE06, relaxed\" is no single point, but has each structure converged again in HSE06. At each charge DFT relaxed starting structures about the site. Where a first round of those gave a form of the wanted sort, with an even number of electrons, a learned potential proposed more. The lowest form of that sort was taken, which needn't be the lowest in the cell. Where hops were searched, it then settled, step by step, into any lower minimum that it reaches with its charge kept, either over less than 0.2 eV or, if that minimum is no hop away, by a way no higher than its lowest hop. The film wasn't annealed about it. Only whole, neutral N₂ was searched. The first starts lay within about 3.5 Å of the chosen O, and were followed wherever they relaxed to. No dispersion correction was added, which would lower a molecule's energy in the film. Its turning and rattling are treated as harmonic vibrations, which is crude in a wide void. A hop moves the defect by over 1.5 Å, or changes which anions are bonded to each other. It keeps its charge all the way, and in r²SCAN has a barrier back of at least 0.15 eV. Ways on which the charge leaves for a band weren't aimed at, and don't count. A hop may only cross the void that it's in, and leaving that can take several times as much, so the lowest doesn't show how mobile it is. It starts beside its cell's widest void, so the barriers to leaving that are probably higher than those between narrower places. A hop's barrier is r²SCAN's highest saddle over the start, with no zero-point energy or correction for images. Where it has several, those within 0.1 eV of that one were tested too, and some lower ones, as where its prefactor is large. Its rate adds the waiting time over any of them that lengthens the wait by a quarter or more in some method. An untested one may still be the slowest. A rate is along that one way, and counts no time in any minimum but the start. A hop's end may fall further. A single hop may be undone, so these aren't the activation energies of diffusion. A hop is a site's lowest of its sort in r²SCAN, even where the defect would sooner ionise. A site has no value where none of that sort was converged, and may have none where its search suggests a lower one, so those that have one needn't be typical. Nor has it one in a method in which the hop is shallow, with a filled level at its start or a counted saddle over the conduction edge or within 0.3 eV of it. Of a site's hops that end with the same sort of bonds among anions, only the lowest counts, and none does where a lower way was left unjoined. Rates are from harmonic transition-state theory with quantum modes and no thermal expansion, times Skodje and Truhlar's tunnelling factor for a parabolic barrier. A prefactor is one saddle's rate divided by exp(−barrier/kT), so it includes the zero-point energy, which the barrier leaves out. Every method's rate has r²SCAN's prefactor, in which any other mode within 15 cm⁻¹ of zero counts as 15. Two sites that lead to one form and hop count once. The methods share their sites, so they can agree on a difference that is only the sites' scatter. At 14 sites of seven such defects in two compositions, r²SCAN's search was repeated with about twice the starts and paths. Two, of F and Cl in an O's place, found lower starts and hadn't ended. Of the others' 14 lowest barriers, eight stayed within 0.05 eV, and six fell, by 3 to 23%, so a lower hop is often missed. Converged again in cells four times as large, in r²SCAN at the lower cutoff, 13 barriers moved by 0.06 eV (root mean square; 4% of their mean), and one of them by about 20%. Another, which moves 26 atoms, didn't converge there. At the same structures, 94 r²SCAN barriers, none of them O₂'s, differed in VASP by 0.05 eV (root mean square; 4% of their mean), and the oxide ion's by 9%. Against the RPA at the same structures, 131 barriers of F, Cl, N₂ and the oxide ion differed by 8% in r²SCAN, 4% in HSE06, 5% in DD-PBE0 and 14% in HISS (root mean squares, over their mean of 1.3 eV). These defects' prefactors weren't tested, and nor was the harmonic approximation. We know of no measured barrier or rate that is surely this defect's, so these values are unchecked."], "members": [{"member": "In:Ga:Zn = 1:0:0, cooled at 30 K/ps", "note": "Over 4 of 7 sites, with a standard error of about 2.31. Those that have it needn't be typical.", "r²SCAN": 1.7, "HSE06": 1.5, "DD-PBE0": 1.5, "HISS": 1.3, "HSE06, relaxed": 1.5}, {"member": "In:Ga:Zn = 5:0:1, cooled at 30 K/ps", "note": "Over 6 of 7 sites, with a standard error of about 2.78.", "r²SCAN": -0.8, "HSE06": -0.7, "DD-PBE0": -0.8, "HISS": -0.8, "HSE06, relaxed": -0.9}, {"member": "In:Ga:Zn = 2:0:1, cooled at 30 K/ps", "note": "Over 8 of 8 sites, with a standard error of about 1.51.", "r²SCAN": 2.2, "HSE06": 2.6, "DD-PBE0": 2.6, "HISS": 3.0}, {"member": "In:Ga:Zn = 1:0:1, cooled at 10 K/ps", "note": "Over 6 of 7 sites, with a standard error of about 2.61.", "r²SCAN": 0.6, "HSE06": 0.8, "DD-PBE0": 0.8, "HISS": 0.5, "HSE06, relaxed": 0.8}, {"member": "In:Ga:Zn = 1:0:2, cooled at 10 K/ps", "note": "Over 7 of 7 sites, with a standard error of about 2.11.", "r²SCAN": 0.7, "HSE06": 0.5, "DD-PBE0": 0.5, "HISS": -0.1, "HSE06, relaxed": 0.5}, {"member": "In:Ga:Zn = 1:0:3, cooled at 30 K/ps", "note": "Over 5 of 7 sites, with a standard error of about 0.99. Those that have it needn't be typical.", "r²SCAN": 3.1, "HSE06": 2.9, "DD-PBE0": 2.9, "HISS": 2.5, "HSE06, relaxed": 2.9}, {"member": "In:Ga:Zn = 1:0:5, cooled at 30 K/ps", "note": "Over 6 of 6 sites, with a standard error of about 1.59.", "r²SCAN": 1.8, "HSE06": 1.5, "DD-PBE0": 1.5, "HISS": 1.2, "HSE06, relaxed": 1.5}], "agreement": {"margin": 3.93, "all methods": {"on_each_member's_sign": {"agree": 0, "disagree": 0, "too_close_to_tell": 7}, "on_each_pair's_order": {"agree": 0, "disagree": 0, "too_close_to_tell": 21}}, "HSE06 against r²SCAN": {"on_each_member's_sign": {"agree": 0, "disagree": 0, "too_close_to_tell": 7}, "on_each_pair's_order": {"agree": 0, "disagree": 0, "too_close_to_tell": 21}, "mean_difference": -0.0286, "mean_absolute_difference_as_percent_of_the_mean_size": null, "mean_absolute_difference_in_changes_between_members_as_percent_of_their_mean_size": null}, "DD-PBE0 against r²SCAN": {"on_each_member's_sign": {"agree": 0, "disagree": 0, "too_close_to_tell": 7}, "on_each_pair's_order": {"agree": 0, "disagree": 0, "too_close_to_tell": 21}, "mean_difference": -0.0429, "mean_absolute_difference_as_percent_of_the_mean_size": null, "mean_absolute_difference_in_changes_between_members_as_percent_of_their_mean_size": null}, "HISS against r²SCAN": {"on_each_member's_sign": {"agree": 0, "disagree": 0, "too_close_to_tell": 7}, "on_each_pair's_order": {"agree": 0, "disagree": 0, "too_close_to_tell": 21}, "mean_difference": -0.243, "mean_absolute_difference_as_percent_of_the_mean_size": null, "mean_absolute_difference_in_changes_between_members_as_percent_of_their_mean_size": null}, "HSE06, relaxed against r²SCAN": {"on_each_member's_sign": {"agree": 0, "disagree": 0, "too_close_to_tell": 6}, "on_each_pair's_order": {"agree": 0, "disagree": 0, "too_close_to_tell": 15}, "mean_difference": -0.133, "mean_absolute_difference_as_percent_of_the_mean_size": null, "mean_absolute_difference_in_changes_between_members_as_percent_of_their_mean_size": null}}}, {"quantity": "the mean over sites of the formation energy at charge 0, in eV", "methods_and_checks": ["Plane-wave PAW DFT in our DFT code, in periodic amorphous cells of about 72 metal atoms that a learned potential quenched and r²SCAN relaxed. r²SCAN found the structures, and the hybrids are single points there. DD-PBE0 has 1/ε∞ of exact exchange, and HISS is a double range-separated hybrid. Each site is an O that was chosen beside its cell's widest void. \"HSE06, relaxed\" is no single point, but has each structure converged again in HSE06. At each charge DFT relaxed starting structures about the site. Where a first round of those gave a form of the wanted sort, with an even number of electrons, a learned potential proposed more. The lowest form of that sort was taken, which needn't be the lowest in the cell. Where hops were searched, it then settled, step by step, into any lower minimum that it reaches with its charge kept, either over less than 0.2 eV or, if that minimum is no hop away, by a way no higher than its lowest hop. The film wasn't annealed about it. Only whole, neutral N₂ was searched. The first starts lay within about 3.5 Å of the chosen O, and were followed wherever they relaxed to. No dispersion correction was added, which would lower a molecule's energy in the film. Its turning and rattling are treated as harmonic vibrations, which is crude in a wide void. A formation energy counts from the free molecule at rest. A site that has no such form, as one that traps nothing, has no value. Two sites that lead to one form count once. The methods share their sites, so they can agree on a difference that is only the sites' scatter. At 30 sites of ten such defects in three compositions, r²SCAN's search was repeated with up to twice the starts and other random shakes. Of their 55 forms, 51 kept their energy within 0.05 eV. The other four differed by 0.3 to 0.5 eV (20 to 35% of r²SCAN's mean gap), two each way, so a search can miss a lower form. In cells four times as large, relaxed again in r²SCAN at the lower cutoff and with no new search, 55 formation energies moved by 0.13 eV, and 39 levels by 0.12 (root mean squares; both about 9% of that gap). Those of charged added O, of two holes and of two trapped electrons moved by up to 0.5. At the same structures, 16 r²SCAN levels differed in VASP by 0.04 eV, and 47 formation energies by 0.08 (root mean squares; 3 and 6% of that gap). No energy or level of this defect in an amorphous film was compared with a measurement, so those and their trends with composition are unchecked."], "members": [{"member": "In:Ga:Zn = 1:0:0, cooled at 30 K/ps", "note": "Over 6 of 7 sites, with a standard error of about 0.11. Hops were searched at 7 sites, which lets a form settle lower.", "r²SCAN": 1.08, "HSE06": 1.44, "DD-PBE0": 1.43, "HISS": 1.31, "HSE06, relaxed": 1.44}, {"member": "In:Ga:Zn = 5:0:1, cooled at 30 K/ps", "note": "Over 6 of 7 sites, with a standard error of about 0.15. Hops were searched at 7 sites, which lets a form settle lower.", "r²SCAN": 0.97, "HSE06": 1.34, "DD-PBE0": 1.33, "HISS": 1.2, "HSE06, relaxed": 1.33}, {"member": "In:Ga:Zn = 2:0:1, cooled at 30 K/ps", "note": "Over 7 of 8 sites, with a standard error of about 0.14. Hops were searched at 7 sites, which lets a form settle lower.", "r²SCAN": 1.15, "HSE06": 1.53, "DD-PBE0": 1.51, "HISS": 1.35, "HSE06, relaxed": 1.53}, {"member": "In:Ga:Zn = 1:0:1, cooled at 10 K/ps", "note": "Over 7 of 7 sites, with a standard error of about 0.17. Hops were searched at 7 sites, which lets a form settle lower.", "r²SCAN": 1.26, "HSE06": 1.7, "DD-PBE0": 1.68, "HISS": 1.57, "HSE06, relaxed": 1.69}, {"member": "In:Ga:Zn = 1:0:2, cooled at 10 K/ps", "note": "Over 7 of 7 sites, with a standard error of about 0.19. Hops were searched at 6 sites, which lets a form settle lower.", "r²SCAN": 1.28, "HSE06": 1.7, "DD-PBE0": 1.68, "HISS": 1.53, "HSE06, relaxed": 1.7}, {"member": "In:Ga:Zn = 1:0:3, cooled at 30 K/ps", "note": "Over 7 of 7 sites, with a standard error of about 0.18. Hops were searched at 7 sites, which lets a form settle lower.", "r²SCAN": 1.44, "HSE06": 1.89, "DD-PBE0": 1.87, "HISS": 1.72, "HSE06, relaxed": 1.89}, {"member": "In:Ga:Zn = 1:0:5, cooled at 30 K/ps", "note": "Over 6 of 6 sites, with a standard error of about 0.20. Hops were searched at 6 sites, which lets a form settle lower.", "r²SCAN": 1.45, "HSE06": 1.9, "DD-PBE0": 1.88, "HISS": 1.71, "HSE06, relaxed": 1.89}], "agreement": {"margin": 0.29, "all methods": {"on_each_member's_sign": {"agree": 7, "disagree": 0}, "on_each_pair's_order": {"agree": 6, "disagree": 0, "too_close_to_tell": 15}}, "HSE06 against r²SCAN": {"on_each_member's_sign": {"agree": 7, "disagree": 0}, "on_each_pair's_order": {"agree": 6, "disagree": 0, "too_close_to_tell": 15}, "mean_difference": 0.41, "mean_absolute_difference_as_percent_of_the_mean_size": 33.3, "mean_absolute_difference_in_changes_between_members_as_percent_of_their_mean_size": null}, "DD-PBE0 against r²SCAN": {"on_each_member's_sign": {"agree": 7, "disagree": 0}, "on_each_pair's_order": {"agree": 6, "disagree": 0, "too_close_to_tell": 15}, "mean_difference": 0.393, "mean_absolute_difference_as_percent_of_the_mean_size": 31.9, "mean_absolute_difference_in_changes_between_members_as_percent_of_their_mean_size": null}, "HISS against r²SCAN": {"on_each_member's_sign": {"agree": 7, "disagree": 0}, "on_each_pair's_order": {"agree": 6, "disagree": 0, "too_close_to_tell": 15}, "mean_difference": 0.251, "mean_absolute_difference_as_percent_of_the_mean_size": 20.4, "mean_absolute_difference_in_changes_between_members_as_percent_of_their_mean_size": null}, "HSE06, relaxed against r²SCAN": {"on_each_member's_sign": {"agree": 7, "disagree": 0}, "on_each_pair's_order": {"agree": 6, "disagree": 0, "too_close_to_tell": 15}, "mean_difference": 0.406, "mean_absolute_difference_as_percent_of_the_mean_size": 32.9, "mean_absolute_difference_in_changes_between_members_as_percent_of_their_mean_size": null}}}]}